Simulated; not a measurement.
{"formula": "CuCo4GaS8", "space_group": "F-43m", "property": "Seebeck coefficient against doping and temperature", "of": {"carriers": "electrons"}, "method": {"name": "Boltzmann equation at a constant relaxation time, on r²SCAN's bands with spin–orbit coupling", "program": "The DFT code and BoltzTraP2 26.3.1", "known_error": "In our tests on 18 doped crystals with gaps under 1 eV in r²SCAN, it missed 76 measured coefficients by 24 μV/K in the median, and nine in ten by under 100."}, "notes": ["BoltzTraP2 interpolated the bands from 104 k-points that symmetry leaves distinct, and misses further points near the edges by about 1 meV.", "Each mass is that of one parabolic band with as many electrons and the same conductivity or Seebeck coefficient. Those are of the electrons alone, and count the undoped crystal's own among them.", "While one sign of carrier conducts, the coefficient depends on how the relaxation time changes with energy, and not on its length. The second set of values has scattering in proportion to the density of states, which in doped crystals missed measurements by more, nearly always falling short, and sometimes had the wrong sign.", "Doping only moves the Fermi level in the static crystal's bands, which is crude at 10²¹ per cm³. Phonon drag and polarons are left out, and whether the crystal can be so doped or so heated isn't calculated.", "The remaining notes are on the crystal's structure and ground state.", "r²SCAN puts Cu's and Ag's filled d levels too high, so such a compound's gap is typically 0.6 to 1.1 eV too narrow, and can close."], "caution": "Some of these results are doubtful; see the notes after them.", "values": {"net_doping_per_cm3": [1e+18, 1e+19, 1e+20, 1e+21], "seebeck_coefficient_microvolt_per_K": {"300 K": [-673, -476, -281, -109], "600 K": [-731, -560, -363, -173], "900 K": [-411, -501, -404, -212]}, "seebeck_coefficient_with_scattering_by_density_of_states_microvolt_per_K": {"300 K": [-618, -421, -232, -75], "600 K": [-699, -512, -315, -133], "900 K": [-497, -504, -361, -172]}, "conductivity_over_relaxation_time_1e18_per_ohm_m_s": {"300 K": [0.028, 0.28, 2.8, 29], "600 K": [0.03, 0.28, 2.8, 27], "900 K": [0.24, 0.38, 2.6, 25]}, "undoped_seebeck_coefficient_microvolt_per_K": {"600 K": -538, "900 K": -392}, "undoped_seebeck_coefficient_with_scattering_by_density_of_states_microvolt_per_K": {"600 K": -721, "900 K": -491}, "undoped_conductivity_over_relaxation_time_1e18_per_ohm_m_s": {"600 K": 0.0084, "900 K": 0.23}, "undoped_carriers_of_each_sign_per_cm3": {"600 K": 2.5e+17, "900 K": 7.2e+18}, "fermi_level_above_the_conduction_band_bottom_eV": {"300 K": [-0.13, -0.07, -0.01, 0.09], "600 K": [-0.32, -0.21, -0.08, 0.06], "900 K": [-0.38, -0.34, -0.18, 0.02]}, "conductivity_mass_in_electron_masses": {"300 K": [0.99, 0.99, 0.99, 0.97], "600 K": [1.0, 1.0, 1.0, 1.0], "900 K": [1.1, 1.1, 1.1, 1.1]}, "seebeck_mass_in_electron_masses": {"300 K": [4.0, 4.0, 4.1, 4.0], "600 K": [3.9, 3.9, 3.9, 3.8], "900 K": [3.6, 3.6, 3.6, 3.5]}, "highest_power_factor_over_relaxation_time_1e10_W_per_m_K2_s": {"300 K": 35, "600 K": 82, "900 K": 110}, "doping_at_that_power_factor_per_cm3": {"300 K": 7e+20, "600 K": 1e+21, "900 K": 1e+21}, "seebeck_coefficient_at_that_power_factor_microvolt_per_K": {"300 K": -136, "600 K": -173, "900 K": -212}, "gap_of_these_bands_eV": 0.88}, "structure": {"cell": {"a": 9.534}, "sites": [["Cu", "4a", 0, 0, 0], ["Co", "16e", 0.6277, 0.6277, 0.6277], ["Ga", "4c", 0.25, 0.25, 0.25], ["S", "16e", 0.3886, 0.3886, 0.3886], ["S", "16e", 0.8615, 0.8615, 0.8615]], "relaxed_in": "r²SCAN", "starting_structure": "a guess, made by putting other elements into another crystal's structure, and relaxing or resizing it with learned potentials"}, "ground_state": {"method": "r²SCAN", "program": "dft", "energy_above_hull_meV_per_atom": 0, "magnetic_order": "none"}, "notes_on_the_results": {"notes": ["The undoped crystal's own electrons and holes change the coefficient by 10 μV/K or more up to 10¹⁸ per cm³ at 600 K and up to 10¹⁹ at 900 K, and the second set's often at heavier doping and lower temperature too. Those values hang on the gap, and on giving electrons and holes the same relaxation time. r²SCAN usually makes a gap too narrow. HSE06 gives these bands a gap of 1.56 eV.", "The bands have a gap of 0.88 eV, against a gap of 0.90 eV without spin–orbit coupling.", "Within 0.3 eV of their bottom, the conduction bands have minima at a point near k = (0.99, 0.11, 0.11) (3 valleys), at a point near k = (1, 0.12, 0) (3 valleys, in one spin–orbit branch, 0.03 eV higher), at X (3 valleys, shared by 3 bands of one spin, 0.04 eV higher) and at X (3 valleys, 0.18 eV higher). Here k is in the reciprocal axes of the conventional cell. Valleys with a barrier of under 15 meV between them count as one. Where the coupling parts the spins, a valley that is named for a point may lie beside it.", "The undoped values hang on the gap, and the coefficient above all on the assumption that electrons and holes have the same relaxation time. At 300 K the gap is too wide for the sums to give them.", "The highest power factor is sought among the dopings of 10¹⁷ to 10²¹ per cm³ that give the coefficient the carriers' own sign, and leave the Fermi level within 0.5 eV of the gap. At 600 and 900 K it is still rising at one of those limits."]}, "run_times": {"this_property": ["r²SCAN+SOC single point with band energies, 3 runs (14 atoms, 5×5×5 k-mesh): from 27 s (bands at 16 k-points) to 78 s (bands at 96 k-points) on 16 vCPUs (Intel Xeon), summing to 2.4 min.", "BoltzTraP2, band interpolation and Boltzmann transport (14 atoms, 36 bands, 104 irreducible k-points): 9 s on 4 vCPUs (AMD EPYC).", "BoltzTraP2, band interpolation and search for valleys (14 atoms, 36 bands, 104 irreducible k-points): 3 s on 4 vCPUs (AMD EPYC).", "Together these used 40 vCPU-minutes."]}}